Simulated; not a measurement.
{"formula": "EuRhH5", "space_group": "P2_12_12_1", "property": "magnetic ground state among collinear orders", "method": {"name": "r²SCAN", "program": "dft", "known_error": "On compounds whose moments are Eu's in our tests, it told rightly whether a magnet has a net moment or is an antiferromagnet in 40 of 65, gave a net moment to 25 of the 51 antiferromagnets, and gave moments to all 6 that have no magnetic order. Its competing phases and elements may have used any of our builds. Put on one zero, their energies agreed within 0.13 meV per atom in nine of ten, but about one magnetic run in fifty ended in another state."}, "notes": ["The moments are spins alone, and a site's is that within a sphere whose radius is about 0.4 of its atom's shortest bond.", "The polarisation is averaged over about 0.1 eV.", "r²SCAN can make the volume of a compound of divalent Eu 5% too small.", "r²SCAN can choose the wrong magnetic order in a metal."], "caution": "Some of these results are doubtful; see the notes after them.", "values": {"magnetic_order": "ferromagnetic", "kind_of_order_is_decided_in_this_method": true, "net_moment_μB_per_formula_unit": 7.0, "magnetisation_T": 1.19, "site_moments_μB": {"Eu": 6.6, "Rh": 0.05}, "spin_polarisation_at_fermi_level_percent": 99, "whole_band_gap_of_the_insulating_spin_eV": 2.42, "list_of_orders": [{"order": "parallel spins", "energy_meV_per_magnetic_atom": 0}, {"order": "spins opposed in none of the Eu–Eu pairs at 4.15 Å, all at 4.25 Å and all at 6.35 Å", "energy_meV_per_magnetic_atom": 8.0}, {"order": "spins opposed in half of the Eu–Eu pairs at 4.15 Å, half at 4.25 Å and none at 6.35 Å", "energy_meV_per_magnetic_atom": 8.6}, {"order": "spins opposed in half of the Eu–Eu pairs at 4.15 Å, half at 4.25 Å and half at 6.35 Å", "energy_meV_per_magnetic_atom": 9.3}, {"order": "spins opposed in all of the Eu–Eu pairs at 4.15 Å, none at 4.25 Å and all at 6.35 Å", "energy_meV_per_magnetic_atom": 9.3}]}, "structure": {"cell": {"a": 4.582, "b": 4.895, "c": 12.229}, "sites": [["Eu", "4a", 0.2349, 0.1751, 0.3615], ["Rh", "4a", 0.2424, 0.178, 0.0927], ["H", "4a", 0.0316, 0.6532, 0.3241], ["H", "4a", 0.0419, 0.93, 0.6863], ["H", "4a", 0.0519, 0.3475, 0.9888], ["H", "4a", 0.1996, 0.8596, 0.0528], ["H", "4a", 0.2193, 0.5183, 0.6487]], "relaxed_in": "r²SCAN", "starting_structure": "a guess, made by putting other elements into another crystal's structure, and relaxing or resizing it with learned potentials"}, "ground_state": {"method": "r²SCAN", "program": "dft", "energy_above_hull_meV_per_atom": 0}, "notes_on_the_results": {"notes": ["By their coarse meshes of k-points, the list's energies can be several meV off.", "This is the lowest state found from 12 collinear starts. The list's distances and energies, per Eu, are from rougher runs with fewer k-points, on the structure relaxed from parallel spins. With the full k-points, and relaxed only where that promised a gain, the best other state lies 8.0 meV per Eu higher. The list leaves out further states, from +9.7 up.", "It is a half-metal, with its gap in the minority spin. r²SCAN puts europium's filled 4f states too high, which often closes a gap, and then makes its magnetic order and spin polarisation unreliable. In that functional the crystal's electrons nearly fill whole bands, so the real one may well be a semiconductor."]}}